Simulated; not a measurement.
{"material": "Fd-3m LaNi₂(100) on Fd-3m ZnAl₂S₄(100)", "family": "metals on semiconductors and insulators", "design": {"substrate": "ZnAl2S4", "film": "LaNi2", "fit": 1}, "method": "One abrupt interface between two stoichiometric slabs in vacuum, at 0 K, with the film strained to the substrate. Indices are on the axes of each space group's standard setting. Each crystal was relaxed beforehand in r²SCAN+rVV10 in VASP. The learned potential PET-MAD ranked its faces and endings, and with D3 chose the arrangement, and but for magnetic metals and some other magnets set the film's thinning and inner displacements and each slab's far face, which DFT holds as they are. r²SCAN+rVV10 in our DFT code (PAW, 480 eV, dipole correction) relaxed up to 6 Å on each side of the interface, and the same atoms of each slab alone, for up to three pairs of endings. The values are those of the pair with the highest work of separation less the cost of its two cuts, which is the potential's less what the bare slabs gain in DFT. Band edges are those of the unstrained bulk crystals in HSE06, plus any spin–orbit shift from r²SCAN in VASP, lined up by the atoms' potentials in each slab's middle, and followed to the interface along any field there.", "check_against_measurements": {"summary": "The barriers were compared with published measurements on 249 pairs, whatever face was measured and with a pair's two barriers related by its measured gap, and were 0.45 eV off for electrons and 0.53 for holes (root mean square), with the largest misses on wide gaps. Their differences between two substrates under one metal beat predicting none, though for electrons only narrowly without the gaps of over 5 eV, but those between two metals on one substrate didn't: they were 0.44 eV off against 0.38, though 70% of those measured at 0.2 eV or more had the right sign. The works were compared with those of 62 pairs, mostly from liquid drops on ceramics or glass and then raised by 28% (the median by which the solid metals' calculated surface energies exceed their liquids' measured surface tensions), and were 0.76 J/m² too high on average, most of all on nitrides, SiC and diamond, and their differences were worse than predicting none (1.04 against 0.54 J/m²). The dipole is unchecked. Where two metals' barriers were calculated to differ by 0.65 eV or more, the measured difference was typically a third of that, so a ranking of metals is the calculation's, and may not hold in real contacts. The 25 electron barriers that were calculated at 0.6 eV or less, with 1.5 eV or more for holes, were 0.5 eV too low on average. About a fifth of the library was added after this comparison: most of its magnets, ordered alloys and semimetals, every crystal of over 24 atoms, and those with Pr, Nd or a noble gas. Eleven electron barriers with those metals, seven of them Cr's, were then 0.77 eV off, or 0.43 without Cr on BN, which was 2.2 eV too low. Three more were stopped unfinished.", "properties": {"electron barrier": {"bar": "missed, with an error in a change of substrate of 0.63 eV, against a bar of 0.40 and 1.31 for predicting no change", "least_change_taken_as_resolved": "0.65 eV"}, "hole barrier": {"bar": "missed, with an error in a change of substrate of 0.80 eV, against a bar of 0.40 and 1.71 for predicting no change", "least_change_taken_as_resolved": "0.8 eV"}}, "failed": {"a barrier's change between two metals on one substrate": "an error of 0.44 eV, against a bar of 0.40 and 0.38 for predicting no change", "work of separation": "an error in a change of 1.04 J/m², against a bar of 0.45 and 0.54 for predicting no change"}}, "warnings": ["Nothing tests whether the two crystals would react, or whether this interface could be grown. Other faces, endings or oxygen contents can give very different values."], "caution": "Some of these results are doubtful; see the notes after them.", "substrate": {"formula": "ZnAl2S4", "space_group": "Fd-3m", "lattice_lengths_A": [9.982, 9.982, 9.982], "face": "(100)", "cells_in_the_ending": 1, "outer_planes_before_relaxing": "AlS₂, Zn at 1.3 Å, Al₂S₄ at 2.6 Å", "hse06_gap_eV": 3.41, "r2scan_rvv10_gap_without_spin_orbit_coupling_eV": 2.87, "spin_orbit_coupling_included": true, "bare_ionisation_energy_eV": 7.74, "bare_electron_affinity_eV": 4.33}, "film": {"formula": "LaNi2", "space_group": "Fd-3m", "lattice_lengths_A": [7.277, 7.277, 7.277], "face": "(100)", "cells_in_the_ending": 1, "outer_planes_before_relaxing": "La, Ni at 0.9 Å, Ni₂ at 2.7 Å", "note": "The lattice lengths are the unstrained crystal's, and the bare levels the strained film's.", "bare_work_function_eV": 2.83}, "fit": "2 cells of LaNi₂(100) on 1 of ZnAl₂S₄(100), with [010] along [011], in 49.8 Å² and 98 atoms; the film is strained by −3.0% and −3.0% in the plane and +4.2% along its normal", "values": {"electron_barrier_eV": 0.53, "hole_barrier_eV": 2.88, "work_of_separation_J_per_m2": 2.7, "shortest_distance_across_A": 2.38, "interface_dipole_eV": -2.03}, "standard_errors": {}, "definitions": {"electron_barrier_eV": "The substrate's conduction edge less the Fermi level.", "hole_barrier_eV": "The Fermi level less the substrate's valence edge.", "work_of_separation_J_per_m2": "The energy to part the interface into two relaxed slabs, with the film still strained.", "shortest_distance_across_A": "The shortest distance between an atom of the substrate and one of the film.", "interface_dipole_eV": "How far joining raises the film's levels against the substrate's, from where a common vacuum level puts them."}, "search": ["the learned potential PET-MAD, with D3's dispersion, relaxed 64 placings of 3 pairs of endings, and has a work of separation of 2.75 J/m² for this one", "ZnAl₂S₄ ends, before relaxing and in one cell of its face, in AlS₂, Zn at 1.3 Å, Al₂S₄ at 2.6 Å", "LaNi₂ ends, before relaxing and in one cell of its face, in La, Ni at 0.9 Å, Ni₂ at 2.7 Å"], "other_endings": ["in the same DFT with LaNi₂ ending in La, Ni₂ at 0.9 Å, La at 1.8 Å, Ni₂ at 2.7 Å, which ranks 0.23 J/m² behind: electron barrier 0.53 eV, hole barrier 2.88 eV, dipole −2.53 eV and work of separation 2.40 J/m² (its joined cell's furthest atom, of S, moved 1.53 Å; less sure, for a rearranged joined cell)", "in the same DFT with LaNi₂ ending in Ni₂, La at 0.9 Å, Ni₂ at 1.8 Å, La at 2.7 Å, which ranks 0.46 J/m² behind: electron barrier 1.15 eV, hole barrier 2.26 eV, dipole −2.02 eV and work of separation 2.21 J/m² (its joined cell's furthest atom, of La, moved 1.49 Å; less sure, for a rearranged joined cell)"], "bonding": "shortest distance across 2.38 Å (Ni–Zn, the film's atom first); contacts within 1.17 times their covalent radii and 0.7 Å of both atoms' shortest: Ni–Zn 2.0 per nm² at 2.38 Å, Ni–Al 4.0 per nm² at 2.40–2.43 Å, Ni–S 2.0 per nm² at 2.50 Å, La–S 14.1 per nm² at 2.80–3.25 Å", "structure": {"cell_A": [[7.058, 0.0, 0.0], [0.0, 7.058, 0.0], [0.0, 0.0, 48.0]], "symbols": "S Al S Zn S S Al Al S S Zn S S Al Al S S Zn S S Al Al S S Zn S S Al Al S S Zn S S Al Al S S Zn S S Al Al S S Zn S S Al Al S S Zn S Al S La Ni Ni Ni La Ni Ni La Ni Ni La Ni Ni La Ni Ni La Ni Ni Ni La La Ni Ni Ni La Ni Ni La Ni Ni La Ni Ni La Ni Ni La Ni Ni Ni La", "substrate_atoms": 56, "positions_from_the_learned_potential_A": [[6.51, 1.68, 6.5], [5.41, 0.06, 7.38], [4.13, 5.44, 6.94], [6.99, 2.8, 8.36], [1.98, 0.06, 9.2], [5.21, 0.1, 9.63], [3.44, 1.74, 9.79], [3.59, 5.37, 9.2], [5.11, 3.47, 9.59], [1.87, 3.52, 9.45], [0.28, 0.05, 10.73], [3.5, 5.2, 11.81], [3.48, 1.97, 12.05], [1.73, 3.62, 11.97], [5.27, 3.6, 11.97], [0.01, 1.94, 12.07], [7.05, 5.22, 12.06], [3.53, 7.06, 13.23], [5.42, 3.53, 14.38], [1.63, 3.53, 14.38], [-0.0, 5.29, 14.47], [-0.0, 1.76, 14.47], [1.63, 7.06, 14.57], [5.42, 7.06, 14.57], [3.53, 3.53, 15.72], [7.06, 1.63, 16.88], [7.06, 5.42, 16.88], [5.29, -0.0, 16.97], [1.76, -0.0, 16.97], [3.53, 5.42, 17.06], [3.53, 1.63, 17.06], [7.06, 3.53, 18.22], [1.89, -0.0, 19.37], [5.16, -0.0, 19.37], [3.53, 1.76, 19.47], [3.53, 5.29, 19.47], [5.16, 3.53, 19.56], [1.89, 3.53, 19.56], [0.0, -0.0, 20.71], [3.52, 5.22, 21.91], [3.52, 1.9, 21.88], [1.8, 3.56, 21.96], [5.27, 3.59, 21.94], [0.01, 1.93, 21.96], [0.03, 5.19, 22.08], [3.53, 0.06, 23.3], [5.38, 3.51, 24.29], [1.65, 3.47, 24.44], [7.02, 5.23, 24.47], [7.03, 1.69, 24.21], [1.62, 0.01, 24.73], [5.45, 0.03, 24.64], [3.71, 4.38, 25.72], [6.89, 4.93, 26.83], [1.66, 6.35, 27.09], [4.36, 2.66, 27.48], [5.14, 6.59, 41.5], [3.66, 1.54, 41.01], [4.43, 0.48, 39.05], [6.12, 5.85, 39.05], [5.28, 3.19, 39.09], [6.19, 0.55, 37.36], [4.34, 5.76, 37.37], [3.51, 1.39, 36.59], [0.87, 0.5, 35.57], [6.14, 2.29, 35.57], [5.27, 6.68, 34.65], [2.6, 0.49, 33.7], [4.4, 2.27, 33.72], [7.0, 1.42, 32.71], [4.33, 0.54, 31.91], [6.17, 5.75, 31.92], [5.28, 3.2, 30.09], [6.09, 0.48, 30.28], [4.42, 5.8, 30.19], [0.47, 0.87, 28.46], [5.09, 6.97, 27.65], [1.61, 3.06, 41.5], [0.13, 5.07, 41.01], [0.9, 4.0, 39.05], [2.59, 2.32, 39.05], [1.75, 6.72, 39.09], [2.66, 4.08, 37.36], [0.81, 2.23, 37.37], [7.04, 4.92, 36.59], [4.4, 4.03, 35.57], [2.61, 5.82, 35.57], [1.74, 3.15, 34.65], [6.15, 4.03, 33.73], [0.87, 5.82, 33.7], [3.55, 4.87, 32.71], [0.83, 4.08, 31.94], [2.68, 2.26, 31.92], [1.8, 6.6, 30.38], [2.57, 4.0, 30.2], [0.87, 2.31, 30.31], [3.38, 4.91, 28.02], [1.59, 2.87, 27.59]], "relaxed_positions_A": [[6.51, 1.68, 6.5], [5.41, 0.06, 7.38], [4.13, 5.44, 6.94], [6.99, 2.8, 8.36], [1.98, 0.06, 9.2], [5.21, 0.1, 9.63], [3.44, 1.74, 9.79], [3.59, 5.37, 9.2], [5.11, 3.47, 9.59], [1.87, 3.52, 9.45], [0.28, 0.05, 10.73], [3.5, 5.2, 11.81], [3.48, 1.97, 12.05], [1.73, 3.62, 11.97], [5.27, 3.6, 11.97], [0.01, 1.94, 12.07], [7.05, 5.22, 12.06], [3.53, 7.06, 13.23], [5.42, 3.53, 14.38], [1.63, 3.53, 14.38], [0.0, 5.29, 14.47], [0.0, 1.76, 14.47], [1.63, 7.06, 14.57], [5.42, 7.06, 14.57], [3.53, 3.53, 15.72], [7.06, 1.63, 16.88], [7.06, 5.42, 16.88], [5.29, 0.0, 16.97], [1.76, 0.0, 16.97], [3.53, 5.42, 17.06], [3.53, 1.63, 17.06], [7.06, 3.53, 18.22], [1.89, 0.0, 19.37], [5.16, 0.0, 19.37], [3.53, 1.76, 19.47], [3.53, 5.29, 19.47], [5.16, 3.53, 19.56], [1.89, 3.53, 19.56], [0.0, 0.0, 20.71], [3.52, 5.21, 21.9], [3.52, 1.9, 21.87], [1.79, 3.55, 21.98], [5.27, 3.58, 21.96], [0.01, 1.92, 21.96], [0.03, 5.18, 22.06], [3.53, 0.05, 23.3], [5.39, 3.52, 24.31], [1.63, 3.46, 24.45], [7.03, 5.24, 24.48], [7.03, 1.68, 24.23], [1.62, -0.01, 24.68], [5.44, 0.03, 24.62], [3.72, 4.36, 25.77], [6.91, 4.99, 26.82], [1.68, 6.4, 27.12], [4.36, 2.71, 27.51], [5.14, 6.58, 41.6], [3.66, 1.53, 41.11], [4.44, 0.46, 39.15], [6.12, 5.84, 39.15], [5.28, 3.17, 39.2], [6.19, 0.54, 37.46], [4.34, 5.75, 37.47], [3.51, 1.38, 36.69], [0.87, 0.48, 35.67], [6.14, 2.28, 35.67], [5.27, 6.67, 34.76], [2.6, 0.48, 33.78], [4.4, 2.27, 33.79], [7.0, 1.41, 32.8], [4.34, 0.55, 31.96], [6.17, 5.76, 31.96], [5.28, 3.19, 30.12], [6.11, 0.5, 30.34], [4.42, 5.83, 30.22], [0.46, 0.9, 28.48], [5.1, 7.01, 27.66], [1.61, 3.05, 41.6], [0.13, 5.06, 41.11], [0.91, 3.99, 39.15], [2.59, 2.31, 39.15], [1.75, 6.7, 39.2], [2.66, 4.07, 37.46], [0.82, 2.22, 37.47], [7.04, 4.91, 36.69], [4.4, 4.01, 35.67], [2.61, 5.81, 35.67], [1.74, 3.14, 34.76], [6.16, 4.02, 33.79], [0.88, 5.81, 33.78], [3.56, 4.86, 32.8], [0.83, 4.09, 31.97], [2.68, 2.26, 31.96], [1.81, 6.6, 30.46], [2.57, 4.02, 30.24], [0.86, 2.3, 30.36], [3.37, 4.94, 28.06], [1.55, 2.92, 27.65]], "largest_force_eV_per_A": 0.021}, "notes_on_the_results": {"known_limit": "An outer plane is only partly filled on ZnAl₂S₄(100) (which keeps AlS₂ of a plane of Al₂S₄). Such a face's bare levels may be far from a real surface's, and so may the line-up where the crystals hardly bond. The crystals have begun to react or mix, which the values include, where atoms have lost at least half of their shortest bonds to their own crystal and are bonded to the other: 1 S of ZnAl₂S₄ (from Al to Ni). Against measurements of liquid metals on crystals with a gap, this method's works of separation did worse than predicting no change. They are those of ideal, clean faces, and can be many times the measured ones, above all on diamond, SiC and nitrides. Our DFT code often warns that a k-mesh, which is shifted off Γ, lacks the crystal's symmetry. For 107 bulk crystals with that warning, the HSE06 gaps were within 0.1 eV of VASP's. Its effect on the slabs is untested.", "warnings": ["The joined cell has rearranged, moving an atom of S in ZnAl₂S₄ by 1.4 Å and an atom of Ni in LaNi₂ by 2.0 Å, and another search could end elsewhere."]}, "run_times": ["structure search with the learned potential PET-MAD and D3 (98 atoms): 326 s on 16 vCPUs (AMD EPYC).", "r²SCAN+rVV10 potentials and edges of a bulk crystal in our DFT code (14 atoms): 11 s on 16 vCPUs (Intel Xeon).", "HSE06 band edges of a bulk crystal in our DFT code (14 atoms): 12 s on 16 vCPUs (AMD EPYC).", "r²SCAN+rVV10 relaxation of a slab in our DFT code, 5 runs (42 to 98 atoms): 38 to 275 s each on 16 vCPUs (AMD EPYC, Intel Xeon).", "r²SCAN+rVV10 single point of a slab in our DFT code, 5 runs (42 to 98 atoms): 49 to 513 s each on 16 vCPUs (AMD EPYC).", "r²SCAN+rVV10 relaxation of a slab in our DFT code (42 atoms): 119 s on 16 vCPUs (AMD EPYC).", "r²SCAN+rVV10 single point of a slab in our DFT code, 2 runs (42 atoms): 357 to 391 s each on 16 vCPUs (Intel Xeon).", "r²SCAN+rVV10 relaxation of a slab in our DFT code (42 atoms): 126 s on 16 vCPUs (Intel Xeon)."]}